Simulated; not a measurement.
{"formula": "Na2PtTeO6", "space_group": "P-31c", "property": "phonon spectrum", "method": {"name": "harmonic phonons by finite displacements in r²SCAN", "program": "The DFT code for the forces and phonopy 4.13 for the interpolation, with our own scripts for the force constants and sums", "known_error": "In our tests of r²SCAN on insulators without moments, the highest optical frequency at Γ, without any longitudinal shift, was typically 1.3% from the measured one (91 crystals) and the entropy at 298 K 1.2% (62), with nine in ten within about 6 and 4%, but one soft polar mode was 30% too low."}, "notes": ["The force constants are from frozen waves at 4 distinct wavevectors, on a superlattice that is at least 10 Å across.", "The LO–TO splitting is from Born charges and ε∞ found by perturbation theory with r²SCAN.", "The optical frequencies at Γ are without the shift of the longitudinal modes.", "The sums over the modes are given whether or not the crystal survives to each temperature, and leave out anharmonicity and thermal expansion.", "An instability between the calculated wavevectors could be missed, as could a weak one to a uniform strain.", "The Debye temperature is that of a Debye spectrum with the same mean frequency, and can lie far from the usual one, which rests on the sound waves.", "The dispersion's lines are in the reciprocal axes of the conventional cell, and run from Γ up to the wave that doubles the primitive cell. A point with * is interpolated, which is least sure for the lowest branches, and can make a real mode imaginary. At ζ = 0 the longitudinal modes have their shift for that direction.", "The values leave out spin–orbit coupling.", "The remaining notes are on the crystal's structure and ground state.", "In our tests on compounds of Rh, Ir, Pd, Pt or Au with oxygen or a halogen, the gap in r²SCAN was typically 30 to 50% narrower than HSE06's, which may itself be too wide."], "structure": {"cell": {"a": 5.258, "c": 10.469}, "sites": [["Na", "4f", "1/3", "2/3", 0.5356], ["Pt", "2c", "1/3", "2/3", 0.25], ["Te", "2a", 0, 0, 0.25], ["O", "12i", 0.0337, 0.3251, 0.1462]], "relaxed_in": "r²SCAN", "starting_structure": "a guess, made by putting other elements into another crystal's structure, and relaxing or resizing it with learned potentials"}, "values": {"has_imaginary_modes": false, "highest_frequency_cm-1": 670, "optical_frequencies_at_gamma_cm-1": [43, 43, 87, 166, 166, 166, 181, 184, 184, 195, 198, 201, 211, 211, 226, 226, 244, 244, 250, 250, 257, 284, 288, 295, 295, 297, 297, 333, 333, 333, 334, 336, 336, 503, 503, 505, 505, 537, 541, 564, 564, 568, 568, 584, 586, 593, 593, 594, 594, 616, 652, 652, 652, 652, 659, 661, 668], "highest_longitudinal_frequency_at_gamma_cm-1": 669, "frequencies_at_zone_boundary_cm-1": {"A": [30, 30, 30, 30, 60, 60, 174, 174, 174, 174, 175, 175, 195, 195, 220, 220, 220, 220, 247, 247, 247, 247, 255, 255, 287, 287, 296, 296, 296, 296, 333, 333, 335, 335, 335, 335, 504, 504, 504, 504, 540, 540, 566, 566, 566, 566, 585, 585, 593, 593, 593, 593, 652, 652, 652, 652, 660, 660, 669, 669], "M": [72, 74, 84, 90, 111, 114, 154, 157, 164, 170, 174, 176, 180, 190, 195, 197, 203, 207, 212, 216, 231, 236, 249, 252, 267, 270, 273, 290, 307, 308, 311, 325, 343, 347, 368, 371, 504, 509, 520, 523, 537, 542, 578, 585, 588, 590, 592, 594, 601, 607, 609, 611, 612, 624, 643, 644, 655, 659, 660, 669], "L": [73, 73, 87, 87, 113, 113, 155, 155, 169, 169, 174, 174, 184, 184, 199, 199, 204, 204, 213, 213, 233, 233, 250, 250, 267, 267, 284, 284, 307, 307, 320, 320, 345, 345, 369, 369, 506, 506, 520, 520, 540, 540, 580, 580, 589, 589, 597, 597, 599, 599, 611, 611, 619, 619, 644, 644, 657, 657, 665, 665]}, "dispersion_cm-1": {"(ζ, 0, 0)": {"ζ = 0": [0, 0, 0, 43, 43, 87, 166, 166, 166, 181, 184, 195, 195, 198, 201, 211, 211, 226, 226, 244, 244, 250, 251, 257, 284, 288, 295, 295, 297, 300, 333, 333, 333, 334, 336, 350, 503, 503, 505, 537, 541, 553, 564, 568, 568, 584, 586, 592, 593, 593, 594, 616, 628, 652, 652, 652, 659, 661, 668, 668], "ζ = 1/4*": [37, 53, 65, 76, 107, 108, 143, 159, 162, 170, 172, 177, 194, 198, 203, 204, 205, 220, 220, 226, 243, 247, 248, 248, 277, 277, 282, 289, 305, 314, 315, 322, 339, 343, 358, 362, 503, 505, 525, 530, 534, 546, 571, 575, 576, 588, 589, 594, 598, 599, 599, 611, 628, 640, 649, 651, 655, 659, 662, 670], "ζ = 1/2": [72, 74, 84, 90, 111, 114, 154, 157, 164, 170, 174, 176, 180, 190, 195, 197, 203, 207, 212, 216, 231, 236, 249, 252, 267, 270, 273, 290, 307, 308, 311, 325, 343, 347, 368, 371, 504, 509, 520, 523, 537, 542, 578, 585, 588, 590, 592, 594, 601, 607, 609, 611, 612, 624, 643, 644, 655, 659, 660, 669]}, "(ζ, ζ, 0)": {"ζ = 0": [0, 0, 0, 43, 43, 87, 166, 166, 166, 181, 184, 195, 195, 198, 201, 211, 211, 226, 226, 244, 244, 250, 251, 257, 284, 288, 295, 295, 297, 300, 333, 333, 333, 334, 336, 350, 503, 503, 505, 537, 541, 553, 564, 568, 568, 584, 586, 592, 593, 593, 594, 616, 628, 652, 652, 652, 659, 661, 668, 668], "ζ = 1/3*": [101, 101, 102, 103, 119, 119, 132, 136, 159, 159, 175, 179, 179, 187, 192, 192, 198, 198, 221, 227, 227, 238, 239, 239, 274, 274, 279, 279, 307, 308, 322, 340, 340, 342, 372, 372, 508, 508, 517, 517, 536, 547, 563, 563, 592, 596, 596, 603, 604, 604, 609, 612, 621, 621, 639, 641, 658, 658, 665, 665], "ζ = 1/2": [72, 74, 84, 90, 111, 114, 154, 157, 164, 170, 174, 176, 180, 190, 195, 197, 203, 207, 212, 216, 231, 236, 249, 252, 267, 270, 273, 290, 307, 308, 311, 325, 343, 347, 368, 371, 504, 509, 520, 523, 537, 542, 578, 585, 588, 590, 592, 594, 601, 607, 609, 611, 612, 624, 643, 644, 655, 659, 660, 669]}, "(0, 0, ζ)": {"ζ = 0": [0, 0, 0, 43, 43, 87, 166, 166, 166, 183, 184, 184, 195, 198, 211, 211, 226, 226, 244, 244, 248, 250, 250, 257, 284, 292, 295, 295, 297, 297, 333, 333, 333, 334, 336, 336, 503, 503, 505, 505, 539, 541, 564, 564, 568, 568, 584, 586, 593, 593, 594, 594, 652, 652, 652, 652, 659, 661, 668, 669], "ζ = 1/4*": [16, 16, 32, 39, 39, 80, 168, 168, 169, 181, 181, 181, 195, 196, 214, 214, 224, 224, 245, 245, 249, 249, 250, 257, 284, 290, 295, 295, 297, 297, 333, 333, 333, 334, 336, 336, 503, 503, 505, 505, 539, 541, 565, 565, 568, 568, 585, 586, 593, 593, 594, 594, 652, 652, 652, 652, 659, 661, 668, 669], "ζ = 1/2": [30, 30, 30, 30, 60, 60, 174, 174, 174, 174, 175, 175, 195, 195, 220, 220, 220, 220, 247, 247, 247, 247, 255, 255, 287, 287, 296, 296, 296, 296, 333, 333, 335, 335, 335, 335, 504, 504, 504, 504, 540, 540, 566, 566, 566, 566, 585, 585, 593, 593, 593, 593, 652, 652, 652, 652, 660, 660, 669, 669]}}, "density_of_states": {"bin_width_cm-1": 40, "percent_of_modes": [0, 4, 4, 5, 12, 10, 8, 8, 6, 3, 0, 0, 5, 5, 12, 8, 10]}, "mean_frequency_cm-1": 369, "mean_frequency_by_element_cm-1": {"Na": 204, "Pt": 202, "Te": 249, "O": 472}, "debye_temperature_of_the_mean_frequency_K": 708, "widest_gap_cm-1": 129, "branch_groups": [{"branches": 24, "range_cm-1": [0, 257], "kinetic_energy_percent": {"Na": 45, "O": 22, "Pt": 19, "Te": 14}}, {"branches": 12, "range_cm-1": [266, 372], "kinetic_energy_percent": {"O": 67, "Te": 15, "Na": 10}}, {"branches": 6, "range_cm-1": [501, 553], "kinetic_energy_percent": {"O": 94}}, {"branches": 18, "range_cm-1": [563, 670], "kinetic_energy_percent": {"O": 94}}], "zero_point_energy_meV_per_atom": 68.6, "vibrational_free_energy_meV_per_atom": {"50 K": 68, "100 K": 67, "200 K": 58, "298 K": 43, "600 K": -41, "1000 K": -207}, "vibrational_entropy_J_per_K_mol_atoms": {"50 K": 1.2, "100 K": 4.5, "200 K": 12.1, "298 K": 18.8, "600 K": 33.6, "1000 K": 45.7}, "isochoric_heat_capacity_J_per_K_mol_atoms": {"50 K": 2.5, "100 K": 7.5, "200 K": 14.7, "298 K": 18.8, "600 K": 23.0, "1000 K": 24.2}, "isochoric_specific_heat_at_298_K_J_per_g_K": 0.404, "mean_on_site_force_constant_N_per_m": {"Na": 61, "Pt": 730, "Te": 661, "O": 237}, "rms_displacement_along_one_axis_at_298_K_Å": {"Na": 0.104, "Pt": 0.064, "Te": 0.066, "O": 0.086}, "rms_displacement_along_one_axis_at_0_K_Å": {"Na": 0.062, "Pt": 0.027, "Te": 0.029, "O": 0.054}, "rms_displacement_by_axis_at_298_K_Å": {"Na": {"c": 0.103, "perpendicular to c": 0.105}, "Pt": {"c": 0.073, "perpendicular to c": 0.058}, "Te": {"c": 0.078, "perpendicular to c": 0.059}, "O": {"c": 0.093, "perpendicular to c": 0.082}}}, "ground_state": {"method": "r²SCAN", "program": "dft", "energy_above_hull_meV_per_atom": 0, "magnetic_order": "none"}, "notes_on_the_results": {"notes": ["The zone's boundary is listed only where a wave doubles the cell. The softest mode there has 45% of its kinetic energy on Pt, 28% on Te and 21% on O, and moves the atoms mostly perpendicular to c."]}, "run_times": {"this_property": ["r²SCAN single point (20 atoms, 96 k-points): 16 s on 4 vCPUs (Intel Xeon).", "r²SCAN single point, 50 runs: from 15 s (20 atoms, 96 k-points) to 63 s (40 atoms, 48 k-points) on 16 vCPUs, summing to 28 min.", "r²SCAN DFPT permittivity and Born charges with their ground state (20 atoms, 75 k-points, further k-points of its own for the field's response): 22 s on 16 vCPUs (Intel Xeon).", "phonopy, phonon spectrum and thermal properties from given force constants (20 atoms): 6 s on 4 vCPUs (AMD EPYC).", "phonopy, phonon density of states from given force constants (20 atoms): 3 s on 4 vCPUs (AMD EPYC).", "phonopy, phonon dispersion from given force constants (20 atoms): 2 s on 4 vCPUs (AMD EPYC).", "Together these used 7.6 vCPU-hours."]}}